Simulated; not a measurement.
{"material": "amorphous La₅₅Si₄₅ oxynitride with 29% N", "family": "silicate, aluminate and oxynitride glasses", "design": {"Al": 0, "Mg": 0, "Sr": 0, "La": 55, "Y": 0, "Sc": 0, "Ta": 0, "Ti": 0, "nitrogen": 29}, "nominal_atomic_percent": {"La": 21.94, "Si": 17.95, "O": 42.67, "N": 17.43}, "method": "One small cell of this glass, which a learned potential quenched from the melt. r²SCAN in the DFT code relaxed the atoms without spin, in a cell whose volume the potential had set, and HSE06 was run on the result. A gap lies between a cell's highest filled and lowest empty levels at Γ, so tail and defect states count. The formation energy is from the elements' crystals and O₂ and N₂ molecules, with no correction. The quench is many orders of magnitude faster than any real melt's, and the glass has no hydrogen or pores, so a deposited film may be denser or lighter. This composition may crystallise, unmix or lose nitrogen when it is really melted.", "check_against_measurements": "None of these values has been checked against measurements.", "atoms_in_the_cell": {"La": 18, "N": 14, "O": 34, "Si": 14}, "shows_crystalline_order": false, "formation_energy_ev_per_atom": -2.807, "r2scan_gap_ev": 3.474, "hse06_gap_ev": 4.381, "relaxation": {"converged": true, "steps": 9, "energy_change_ev": -0.156, "largest_force_left_ev_per_angstrom": 0.032}, "structure_from_the_learned_potential": {"cubic_cell_side_angstrom": 10.605, "positions_angstrom": {"La": [[4.551, 8.617, 6.862], [1.789, 9.961, 5.11], [4.445, 2.844, 6.199], [5.861, 10.451, 1.093], [1.98, 5.76, 6.595], [6.935, 6.163, 5.468], [0.987, 2.807, 3.906], [8.385, 10.352, 6.356], [4.075, 5.434, 3.53], [8.907, 9.476, 2.854], [6.329, 3.63, 0.014], [0.315, 8.865, 8.495], [7.421, 2.342, 3.614], [9.16, 5.3, 2.314], [2.794, 0.885, 9.275], [9.509, 5.489, 8.896], [9.324, 1.305, 10.099], [3.918, 7.451, 0.294]], "N": [[3.927, 2.876, 10.281], [2.166, 6.222, 1.873], [6.426, 8.03, 10.385], [3.161, 0.723, 1.241], [5.9, 4.011, 7.865], [0.287, 3.856, 6.632], [0.017, 8.825, 6.064], [6.291, 6.845, 7.798], [4.032, 5.6, 9.205], [10.546, 7.499, 3.435], [9.255, 3.945, 4.244], [2.709, 3.498, 7.863], [2.927, 3.548, 2.186], [6.601, 9.486, 7.899]], "O": [[5.571, 5.931, 1.305], [8.011, 3.332, 1.636], [2.465, 7.345, 4.336], [8.68, 7.707, 8.691], [8.321, 4.542, 6.798], [2.706, 4.165, 4.911], [8.982, 0.696, 4.317], [0.722, 1.835, 8.54], [1.948, 8.848, 2.043], [1.827, 1.649, 6.057], [9.953, 6.132, 5.783], [9.358, 10.539, 8.374], [1.004, 0.486, 2.955], [7.294, 2.065, 6.523], [4.16, 9.89, 4.782], [5.457, 7.718, 4.666], [8.2, 0.192, 1.207], [4.596, 9.916, 9.608], [4.697, 8.622, 2.284], [4.383, 5.846, 6.482], [8.357, 8.055, 4.94], [7.732, 7.32, 2.164], [0.839, 10.45, 0.22], [1.799, 4.528, 10.335], [5.335, 2.178, 1.838], [0.782, 6.581, 8.434], [7.93, 5.701, 0.122], [6.548, 1.119, 9.654], [5.904, 4.195, 4.502], [4.724, 0.862, 7.59], [8.272, 3.225, 8.937], [6.483, 10.049, 3.504], [0.379, 4.071, 1.846], [2.472, 9.358, 7.496]], "Si": [[9.962, 7.65, 5.065], [9.64, 4.47, 5.757], [7.399, 3.317, 7.536], [3.142, 4.129, 9.412], [5.733, 0.129, 8.656], [7.059, 8.026, 8.778], [1.746, 10.473, 1.612], [5.187, 9.073, 3.777], [1.849, 4.606, 1.382], [3.751, 2.336, 1.317], [1.301, 2.686, 7.277], [5.18, 5.568, 7.946], [6.913, 6.819, 0.845], [1.58, 7.438, 2.932]]}}, "structure_relaxed_by_dft": {"cubic_cell_side_angstrom": 10.605, "positions_angstrom": {"La": [[4.536, 8.552, 6.798], [1.773, 9.957, 5.117], [4.442, 2.81, 6.184], [5.846, 10.476, 1.101], [1.968, 5.758, 6.585], [6.949, 6.116, 5.472], [1.035, 2.857, 3.879], [8.374, 10.332, 6.355], [4.107, 5.439, 3.518], [8.923, 9.488, 2.84], [6.311, 3.684, 0.011], [0.347, 8.867, 8.482], [7.449, 2.324, 3.552], [9.176, 5.347, 2.277], [2.776, 0.883, 9.317], [9.414, 5.561, 8.772], [9.264, 1.302, 10.087], [3.969, 7.473, 0.263]], "N": [[3.932, 2.849, 10.278], [2.183, 6.28, 1.871], [6.433, 8.06, 10.373], [3.149, 0.75, 1.266], [5.88, 3.98, 7.792], [0.318, 3.854, 6.585], [10.578, 8.843, 6.076], [6.38, 6.771, 7.82], [4.12, 5.567, 9.259], [10.559, 7.441, 3.498], [9.278, 3.968, 4.211], [2.71, 3.516, 7.864], [2.946, 3.6, 2.164], [6.549, 9.448, 7.873]], "O": [[5.623, 5.966, 1.313], [7.971, 3.395, 1.623], [2.491, 7.302, 4.395], [8.696, 7.78, 8.702], [8.306, 4.449, 6.752], [2.754, 4.161, 4.919], [8.943, 0.674, 4.328], [0.703, 1.861, 8.555], [1.92, 8.933, 2.267], [1.828, 1.642, 6.079], [9.893, 6.13, 5.877], [9.348, 10.53, 8.404], [0.966, 0.59, 2.958], [7.264, 1.998, 6.524], [4.159, 9.82, 4.754], [5.483, 7.645, 4.576], [8.168, 0.324, 1.299], [4.557, 9.879, 9.635], [4.665, 8.618, 2.254], [4.371, 5.895, 6.531], [8.343, 8.024, 4.936], [7.807, 7.372, 2.092], [0.852, 10.372, 0.272], [1.859, 4.571, 10.329], [5.346, 2.221, 1.852], [0.75, 6.585, 8.46], [7.94, 5.727, 0.079], [6.553, 1.05, 9.649], [5.885, 4.175, 4.518], [4.686, 0.831, 7.616], [8.219, 3.202, 8.928], [6.472, 10.013, 3.489], [0.406, 4.109, 1.81], [2.471, 9.298, 7.438]], "Si": [[9.938, 7.636, 5.098], [9.642, 4.452, 5.739], [7.374, 3.257, 7.517], [3.175, 4.122, 9.411], [5.696, 0.084, 8.661], [7.06, 8.037, 8.769], [1.735, 10.504, 1.675], [5.192, 9.026, 3.741], [1.87, 4.666, 1.364], [3.762, 2.356, 1.33], [1.302, 2.684, 7.289], [5.207, 5.546, 7.951], [6.95, 6.855, 0.816], [1.593, 7.439, 3.002]]}}, "run_times": ["a learned potential's quench at 7 K/ps in LAMMPS, 4 melts to a run, 4 runs (401 atoms): 4,425 to 4,826 s each on 4 vCPUs (AMD EPYC).", "a learned potential's quench of 6 small cells in LAMMPS (80 atoms): 253 s on 4 vCPUs (AMD EPYC).", "r²SCAN relaxation, 6 runs (78 to 83 atoms): 36 to 195 s each on 16 vCPUs (AMD EPYC, Intel Xeon).", "r²SCAN single point, 6 runs (78 to 83 atoms): 7 to 13 s each on 16 vCPUs (AMD EPYC, Intel Xeon).", "HSE06 single point, 6 runs (78 to 83 atoms): 19 to 42 s each on 16 vCPUs (AMD EPYC, Intel Xeon)."]}